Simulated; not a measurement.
{"series": "Adsorption of the hydrides of Si, P, S and Cl on Si₀.₅Ge₀.₅(100), with OH on each dimer's Si and H on its Ge, on alternate sides of the row", "what_changes": "the element", "about": "These values are gathered from the members' own records, and the series may have further members that aren't given here. A pair of members is compared in the methods that have both. The methods disagree on it if two put it in opposite orders, each by more than any stated margin, and it's otherwise too close to tell if one is within that margin. Signs are counted likewise. A percentage is null where the mean size is within the margin. Agreement between methods doesn't show that they're right.", "quantities": [{"quantity": "adsorption energy, in eV", "methods_and_checks": ["Plane-wave PAW DFT, with one adsorbate in a periodic slab's cell. A learned potential proposed the poses, r²SCAN+rVV10 relaxed the best, and the other functionals took its lowest structure, which they relaxed again on metals and left as it was elsewhere, so another form may be lower in them. Each value is for the lowest structure found in which the adsorbate stays whole, counted from the clean slab and the free adsorbate, and is negative for binding. A member that reacted in every start, or in effect in its lowest structure, is missing. Reactions weren't searched for and no barrier was calculated, so a member with no remark on a lower product may be only metastable too. Members can also differ in their cell, as each one's coverage shows, and unlike surfaces in their slab's thickness and in how fully they're ended."], "members": [{"member": "SiH4", "note": "0.8 per nm²; no bond to the surface; its class is unchecked against measurements", "r²SCAN+rVV10": -0.29, "rev-vdW-DF2": -0.27, "RPBE-D3": -0.24, "HSE06-D3": -0.37, "ωB97M-V": -0.35}, {"member": "PH3", "note": "0.8 per nm²; no bond to the surface; its class is unchecked against measurements", "r²SCAN+rVV10": -0.33, "rev-vdW-DF2": -0.32, "RPBE-D3": -0.31, "HSE06-D3": -0.4, "ωB97M-V": -0.32}, {"member": "H2S", "note": "0.8 per nm²; hydrogen-bonded; its class is unchecked against measurements", "r²SCAN+rVV10": -0.44, "rev-vdW-DF2": -0.43, "RPBE-D3": -0.41, "HSE06-D3": -0.49, "ωB97M-V": -0.4}, {"member": "HCl", "note": "0.8 per nm²; hydrogen-bonded; its class is unchecked against measurements", "r²SCAN+rVV10": -0.49, "rev-vdW-DF2": -0.48, "RPBE-D3": -0.43, "HSE06-D3": -0.52, "ωB97M-V": -0.44}], "agreement": {"margin": 0.05, "all methods": {"on_each_member's_sign": {"agree": 4, "disagree": 0}, "on_each_pair's_order": {"agree": 3, "disagree": 0, "too_close_to_tell": 3}}, "rev-vdW-DF2 against r²SCAN+rVV10": {"on_each_member's_sign": {"agree": 4, "disagree": 0}, "on_each_pair's_order": {"agree": 4, "disagree": 0, "too_close_to_tell": 2}, "mean_difference": 0.0125, "mean_absolute_difference_as_percent_of_the_mean_size": 3.2, "mean_absolute_difference_in_changes_between_members_as_percent_of_their_mean_size": 4.2}, "RPBE-D3 against r²SCAN+rVV10": {"on_each_member's_sign": {"agree": 4, "disagree": 0}, "on_each_pair's_order": {"agree": 4, "disagree": 0, "too_close_to_tell": 2}, "mean_difference": 0.04, "mean_absolute_difference_as_percent_of_the_mean_size": 10.3, "mean_absolute_difference_in_changes_between_members_as_percent_of_their_mean_size": 19.7}, "HSE06-D3 against r²SCAN+rVV10": {"on_each_member's_sign": {"agree": 4, "disagree": 0}, "on_each_pair's_order": {"agree": 4, "disagree": 0, "too_close_to_tell": 2}, "mean_difference": -0.0575, "mean_absolute_difference_as_percent_of_the_mean_size": 14.8, "mean_absolute_difference_in_changes_between_members_as_percent_of_their_mean_size": 23.9}, "ωB97M-V against r²SCAN+rVV10": {"on_each_member's_sign": {"agree": 4, "disagree": 0}, "on_each_pair's_order": {"agree": 3, "disagree": 0, "too_close_to_tell": 3}, "mean_difference": 0.01, "mean_absolute_difference_as_percent_of_the_mean_size": 10.3, "mean_absolute_difference_in_changes_between_members_as_percent_of_their_mean_size": 50.7}}}]}